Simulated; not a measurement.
{"material": "P4₂/mmc PtS(100) on Immm Sr₂PdO₃(001)", "family": "junctions of semiconductors and insulators", "design": {"substrate": "Sr2PdO3", "film": "PtS", "fit": 1}, "method": "One abrupt interface between two stoichiometric slabs in vacuum, at 0 K, with the film strained to the substrate. Indices are on the axes of each space group's standard setting. Each crystal was relaxed beforehand in r²SCAN+rVV10 in VASP. The learned potential PET-MAD ranked its faces and endings, and with D3 chose the arrangement, and but for magnetic metals and some other magnets set the film's thinning and inner displacements and each slab's far face, which DFT holds as they are. r²SCAN+rVV10 in our DFT code (PAW, 480 eV, dipole correction) relaxed up to 6 Å on each side of the interface, and the same atoms of each slab alone, for up to three pairs of endings. The values are those of the pair with the highest work of separation less the cost of its two cuts, which is the potential's less what the bare slabs gain in DFT. Band edges are those of the unstrained bulk crystals in HSE06, plus any spin–orbit shift from r²SCAN in VASP, lined up by the atoms' potentials in each slab's middle, and followed to the interface along any field there.", "check_against_measurements": {"summary": "The valence offsets were compared with published measurements on 103 pairs, whatever face was measured, and the conduction offsets on 40, many of them derived from measured gaps. They were 0.91 and 0.93 eV off (root mean square). Half of the valence offsets were within 0.38 eV, but 19 missed by over 1 eV, and the worst by 3.9 eV. Sorted afterwards, those with a face that is said to be made neutral by a partly filled plane, or with a warning of a field, did no better than predicting no change, and those with a gap of over 6 eV were about 1.2 eV off. The work and the dipole are unchecked. About a fifth of the library was added after this comparison: most of its magnets, ordered alloys and semimetals, every crystal of over 24 atoms, and those with Pr, Nd or a noble gas.", "properties": {"valence offset": {"bar": "missed, with a mean error in a change of 0.92 eV, against a bar of 0.35 and 1.76 for predicting no change", "least_change_taken_as_resolved": "0.95 eV"}, "conduction offset": {"bar": "missed, with a mean error in a change of 0.70 eV, against a bar of 0.35 and 1.42 for predicting no change", "least_change_taken_as_resolved": "0.95 eV"}}}, "known_limit": "Our DFT code often warns that a k-mesh, which is shifted off Γ, lacks the crystal's symmetry. For 107 bulk crystals with that warning, the HSE06 gaps were within 0.1 eV of VASP's. Its effect on the slabs is untested.", "warnings": ["Nothing tests how far the two crystals would react in time, or whether this interface could be grown. Other faces, endings or oxygen contents can give very different values."], "caution": "Some of these results are doubtful; see the notes after them.", "substrate": {"formula": "Sr2PdO3", "space_group": "Immm", "lattice_lengths_A": [3.518, 3.992, 12.779], "face": "(001)", "cells_in_the_ending": 1, "outer_planes_before_relaxing": "SrO, PdO at 2.0 Å", "on_the_relaxed_bare_face": "each element's outermost atom lies at a depth of 0.0 Å for O, 0.2 Å for Sr and 2.0 Å for Pd", "hse06_gap_eV": 2.03, "r2scan_rvv10_gap_without_spin_orbit_coupling_eV": 0.57, "spin_orbit_coupling_included": true, "bare_ionisation_energy_eV": 3.9, "bare_electron_affinity_eV": 1.87}, "film": {"formula": "PtS", "space_group": "P4_2/mmc", "lattice_lengths_A": [3.476, 3.476, 6.121], "face": "(100)", "cells_in_the_ending": 2, "outer_planes_before_relaxing": "Pt, Pt₂S₄ at 1.7 Å", "on_the_relaxed_bare_face": "each element's outermost atom lies at a depth of 0.0 Å for Pt and 1.4 Å for S", "note": "The lattice lengths are the unstrained crystal's, and the bare levels the strained film's.", "hse06_gap_eV": 1.57, "r2scan_rvv10_gap_without_spin_orbit_coupling_eV": 0.8, "spin_orbit_coupling_included": true, "bare_ionisation_energy_eV": 5.18, "bare_electron_affinity_eV": 3.62}, "fit": "2 cells of PtS(100) on 3 of Sr₂PdO₃(001), with [010] along [100], in 42.1 Å² and 128 atoms; the film is strained by +1.2% and −2.2% in the plane and +1.1% along its normal", "values": {"valence_offset_eV": 0.47, "conduction_offset_eV": 0.01, "work_of_separation_J_per_m2": 1.41, "shortest_distance_across_A": 1.93, "interface_dipole_eV": 1.76, "alignment": "between types I and II, as the two conduction edges are nearly level"}, "standard_errors": {}, "definitions": {"valence_offset_eV": "The film's valence edge less the substrate's.", "conduction_offset_eV": "The film's conduction edge less the substrate's.", "work_of_separation_J_per_m2": "The energy to part the interface into two relaxed slabs, with the film still strained.", "shortest_distance_across_A": "The shortest distance between an atom of the substrate and one of the film.", "interface_dipole_eV": "How far joining raises the film's levels against the substrate's, from where a common vacuum level puts them."}, "search": ["the learned potential PET-MAD, with D3's dispersion, relaxed 32 placings of 2 pairs of endings, and has a work of separation of 1.43 J/m² for this one", "Sr₂PdO₃ ends, before relaxing and in one cell of its face, in SrO, PdO at 2.0 Å", "PtS(100) is made neutral by a partly filled outer plane, and ends, before relaxing and in 2 cells of its face, in Pt, Pt₂S₄ at 1.7 Å"], "other_endings": ["in the same DFT with PtS ending in PtS₂, Pt₂ at 1.7 Å, which ranks 0.79 J/m² behind: valence offset +0.02 eV, conduction offset −0.45 eV, dipole +2.45 eV and work of separation 0.54 J/m², with a bare ionisation energy of 6.34 eV for PtS and S–O nearest across (its joined cell's furthest atom, of O, moved 0.26 Å; less sure, for next to no gap in the joined cell)"], "bonding": "shortest distance across 1.93 Å (Pt–O, the film's atom first); contacts within 1.17 times their covalent radii and 0.7 Å of both atoms' shortest: Pt–O 2.4 per nm² at 1.93 Å, Pt–Sr 4.7 per nm² at 3.51 Å", "structure": {"cell_A": [[3.518, 0.0, 0.0], [0.0, 11.977, 0.0], [0.0, 0.0, 64.0]], "symbols": "O Sr Pd O Sr O O Sr Pd O Sr O O Sr Pd O Sr O O Sr Pd O Sr O O Sr Pd O Sr O O Sr Pd O Sr O O Sr Pd O Sr O O Sr Pd O Sr O O Sr Pd O Sr O O Sr Pd O Sr O O Sr Pd O Sr O O Sr Pd O Sr O Pt Pt S S Pt S S Pt Pt Pt S S Pt S S Pt Pt Pt S S Pt S S Pt Pt Pt S S Pt S S Pt Pt Pt S S Pt S S Pt Pt Pt S S Pt S S Pt Pt Pt S S Pt S S Pt", "substrate_atoms": 72, "positions_from_the_learned_potential_A": [[1.76, 2.0, 7.51], [3.52, 11.98, 7.65], [1.76, 1.99, 9.55], [1.75, 3.99, 9.47], [3.52, 3.99, 11.41], [1.76, 1.99, 11.6], [0.0, 3.99, 13.88], [1.76, 2.0, 14.05], [0.0, 3.99, 15.93], [0.0, 2.0, 15.93], [1.76, 2.0, 17.8], [0.0, 3.99, 17.97], [1.76, 2.0, 20.27], [3.52, 0.0, 20.44], [1.76, 2.0, 22.31], [1.76, 3.99, 22.31], [0.0, 3.99, 24.19], [1.76, 2.0, 24.36], [3.44, 0.0, 26.67], [1.71, 2.01, 26.86], [3.52, 11.98, 28.69], [3.35, 2.02, 28.84], [1.66, 2.29, 30.7], [0.39, 0.0, 30.66], [1.76, 5.99, 7.51], [3.52, 3.99, 7.65], [1.76, 5.99, 9.55], [1.75, 7.98, 9.47], [3.52, 7.98, 11.41], [1.76, 5.99, 11.6], [0.0, 7.98, 13.88], [1.76, 5.99, 14.05], [0.0, 7.98, 15.93], [0.0, 5.99, 15.93], [1.76, 5.99, 17.8], [0.0, 7.98, 17.97], [1.76, 5.99, 20.27], [3.52, 3.99, 20.44], [1.76, 5.99, 22.31], [1.76, 7.98, 22.31], [0.0, 7.98, 24.19], [1.76, 5.99, 24.36], [0.03, 3.97, 26.63], [1.9, 5.99, 26.81], [0.01, 4.03, 28.67], [0.39, 5.99, 28.71], [1.78, 5.99, 30.88], [3.49, 4.09, 30.68], [1.76, 9.98, 7.51], [3.52, 7.98, 7.65], [1.76, 9.98, 9.55], [1.75, 11.98, 9.47], [3.52, 11.98, 11.41], [1.76, 9.98, 11.6], [0.0, 11.98, 13.88], [1.76, 9.98, 14.05], [0.0, 11.98, 15.93], [0.0, 9.98, 15.93], [1.76, 9.98, 17.8], [0.0, 11.98, 17.97], [1.76, 9.98, 20.27], [3.52, 7.98, 20.44], [1.76, 9.98, 22.31], [1.76, 11.98, 22.31], [0.0, 11.98, 24.19], [1.76, 9.98, 24.36], [0.02, 8.01, 26.63], [1.71, 9.96, 26.86], [0.01, 7.94, 28.68], [3.34, 9.96, 28.85], [1.65, 9.69, 30.7], [3.48, 7.89, 30.68], [2.48, 5.93, 56.49], [0.78, 2.91, 54.93], [2.54, 4.37, 54.91], [2.54, 7.49, 54.91], [0.78, 8.94, 54.93], [2.54, 10.44, 55.08], [2.54, 1.42, 55.09], [2.54, 5.93, 53.22], [2.54, 11.92, 53.32], [0.79, 2.93, 51.5], [2.55, 4.42, 51.48], [2.55, 7.45, 51.49], [0.79, 8.94, 51.5], [2.55, 10.44, 51.54], [2.55, 1.43, 51.54], [2.55, 5.94, 49.77], [2.55, 11.92, 49.77], [0.79, 2.94, 48.01], [2.54, 4.44, 48.01], [2.55, 7.43, 48.01], [0.79, 8.93, 48.01], [2.54, 10.43, 48.01], [2.55, 1.44, 48.01], [2.55, 5.94, 46.25], [2.55, 11.92, 46.25], [0.79, 2.94, 44.49], [2.54, 4.44, 44.49], [2.55, 7.43, 44.49], [0.79, 8.93, 44.49], [2.54, 10.43, 44.49], [2.55, 1.44, 44.49], [2.55, 5.94, 42.73], [2.55, 11.92, 42.73], [0.79, 2.94, 40.98], [2.54, 4.44, 40.98], [2.55, 7.43, 40.98], [0.79, 8.93, 40.98], [2.54, 10.43, 40.98], [2.55, 1.44, 40.98], [2.55, 5.94, 39.22], [2.55, 11.92, 39.22], [0.78, 2.98, 37.47], [2.54, 4.47, 37.41], [2.56, 7.4, 37.41], [0.8, 8.9, 37.47], [2.56, 10.39, 37.53], [2.54, 1.49, 37.53], [2.53, 5.94, 35.6], [2.54, 11.93, 35.84], [0.76, 2.91, 34.0], [2.52, 4.44, 33.82], [2.55, 7.46, 33.83], [0.79, 8.99, 33.99], [2.57, 10.46, 34.07], [2.54, 1.44, 34.11], [3.07, 11.97, 32.43]], "relaxed_positions_A": [[1.76, 2.0, 7.51], [3.52, 11.98, 7.65], [1.76, 1.99, 9.55], [1.75, 3.99, 9.47], [3.52, 3.99, 11.41], [1.76, 1.99, 11.6], [0.0, 3.99, 13.88], [1.76, 2.0, 14.05], [0.0, 3.99, 15.93], [0.0, 2.0, 15.93], [1.76, 2.0, 17.8], [0.0, 3.99, 17.97], [1.76, 2.0, 20.27], [3.52, 0.0, 20.44], [1.76, 2.0, 22.31], [1.76, 3.99, 22.31], [0.0, 3.99, 24.19], [1.76, 2.0, 24.36], [3.43, -0.0, 26.67], [1.7, 2.02, 26.84], [3.51, 11.97, 28.69], [3.31, 2.01, 28.83], [1.63, 2.31, 30.67], [0.38, -0.01, 30.66], [1.76, 5.99, 7.51], [3.52, 3.99, 7.65], [1.76, 5.99, 9.55], [1.75, 7.98, 9.47], [3.52, 7.98, 11.41], [1.76, 5.99, 11.6], [0.0, 7.98, 13.88], [1.76, 5.99, 14.05], [0.0, 7.98, 15.93], [0.0, 5.99, 15.93], [1.76, 5.99, 17.8], [0.0, 7.98, 17.97], [1.76, 5.99, 20.27], [3.52, 3.99, 20.44], [1.76, 5.99, 22.31], [1.76, 7.98, 22.31], [0.0, 7.98, 24.19], [1.76, 5.99, 24.36], [0.01, 3.97, 26.62], [1.89, 5.99, 26.8], [-0.02, 4.03, 28.67], [0.38, 5.99, 28.69], [1.75, 5.99, 30.84], [3.44, 4.09, 30.69], [1.76, 9.98, 7.51], [3.52, 7.98, 7.65], [1.76, 9.98, 9.55], [1.75, 11.98, 9.47], [3.52, 11.98, 11.41], [1.76, 9.98, 11.6], [0.0, 11.98, 13.88], [1.76, 9.98, 14.05], [0.0, 11.98, 15.93], [0.0, 9.98, 15.93], [1.76, 9.98, 17.8], [0.0, 11.98, 17.97], [1.76, 9.98, 20.27], [3.52, 7.98, 20.44], [1.76, 9.98, 22.31], [1.76, 11.98, 22.31], [0.0, 11.98, 24.19], [1.76, 9.98, 24.36], [0.01, 8.0, 26.62], [1.7, 9.96, 26.84], [-0.02, 7.94, 28.67], [3.31, 9.96, 28.83], [1.62, 9.66, 30.67], [3.44, 7.88, 30.69], [2.49, 5.94, 56.54], [0.79, 2.92, 54.98], [2.55, 4.38, 54.96], [2.55, 7.5, 54.96], [0.79, 8.95, 54.98], [2.55, 10.45, 55.13], [2.55, 1.43, 55.14], [2.55, 5.94, 53.27], [2.55, 11.93, 53.37], [0.8, 2.94, 51.55], [2.56, 4.43, 51.53], [2.56, 7.46, 51.54], [0.8, 8.95, 51.55], [2.56, 10.45, 51.58], [2.56, 1.44, 51.59], [2.56, 5.95, 49.82], [2.56, 11.93, 49.82], [0.8, 2.95, 48.06], [2.55, 4.45, 48.06], [2.56, 7.44, 48.06], [0.8, 8.94, 48.06], [2.55, 10.44, 48.06], [2.56, 1.46, 48.06], [2.56, 5.95, 46.3], [2.56, 11.93, 46.3], [0.8, 2.95, 44.54], [2.55, 4.45, 44.54], [2.56, 7.44, 44.54], [0.8, 8.94, 44.54], [2.55, 10.44, 44.54], [2.56, 1.46, 44.54], [2.56, 5.95, 42.78], [2.56, 11.93, 42.78], [0.8, 2.95, 41.03], [2.55, 4.45, 41.03], [2.56, 7.44, 41.02], [0.8, 8.94, 41.03], [2.55, 10.44, 41.03], [2.56, 1.46, 41.02], [2.56, 5.95, 39.27], [2.56, 11.93, 39.27], [0.8, 2.98, 37.52], [2.56, 4.48, 37.46], [2.57, 7.42, 37.47], [0.81, 8.92, 37.52], [2.57, 10.41, 37.56], [2.56, 1.49, 37.57], [2.59, 5.95, 35.66], [2.59, 11.94, 35.86], [0.86, 2.9, 34.05], [2.62, 4.44, 33.9], [2.63, 7.48, 33.91], [0.87, 9.01, 34.04], [2.64, 10.49, 34.1], [2.63, 1.43, 34.11], [3.11, 11.96, 32.42]], "largest_force_eV_per_A": 0.032}, "notes_on_the_results": {"warnings": ["PtS's bare levels, and so the dipole, are those of its partly filled plane, and may be far from a real surface's. So may the line-up, where the crystals hardly bond."]}, "run_times": ["structure search with the learned potential PET-MAD and D3 (128 atoms): 186 s on 16 vCPUs (Intel Xeon).", "r²SCAN+rVV10 potentials and edges of a bulk crystal in our DFT code, 2 runs (4 to 6 atoms): 5 to 8 s each on 16 vCPUs (AMD EPYC, Intel Xeon).", "HSE06 band edges of a bulk crystal in our DFT code, 2 runs (4 to 6 atoms): 8 to 12 s each on 16 vCPUs (AMD EPYC, Intel Xeon).", "r²SCAN+rVV10 relaxation of a slab in our DFT code, 5 runs (56 to 128 atoms): 104 to 1,529 s each on 16 vCPUs (AMD EPYC).", "r²SCAN+rVV10 single point of a slab in our DFT code, 5 runs (56 to 128 atoms): 33 to 465 s each on 16 vCPUs (AMD EPYC)."]}